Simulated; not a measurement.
{"formula": "Ra2Sn", "space_group": "Fm-3m", "property": "effective masses", "method": {"name": "r²SCAN without spin–orbit coupling or phonons, as the bare bands' conductivity masses, averaged over each edge's carriers at 300 K", "program": "The DFT code and BoltzTraP2 26.3.1", "known_error": "In our tests against HSE06 with spin–orbit coupling, r²SCAN's mean masses were 8% off for the electrons of 12 semiconductors and 13% off for the holes of nine, which were mostly too light."}, "notes": ["The distance to the next band is the least at one k-point, among the states within 0.1 eV of the edge.", "Spin–orbit coupling on its heavy atoms can change the masses markedly.", "Spin–orbit coupling splits a degenerate valence top, and in our tests on nine cubic crystals made the holes' density-of-states mass 1.8 times lighter.", "The remaining notes are on the crystal's structure and ground state.", "Nearly all the compounds of Ra from which the hull is built are copies of like elements' compounds, so a missing competing phase is likelier than usual."], "caution": "The crystal's structure or ground state is in some doubt; see the notes after the results.", "structure": {"cell": {"a": 8.656}, "sites": [["Ra", "8c", 0.25, 0.25, 0.25], ["Sn", "4a", 0, 0, 0]], "relaxed_in": "r²SCAN", "starting_structure": "a guess, made by putting other elements into another crystal's structure, with its cell estimated from like compounds, by learned potentials and a fit to DFT's volumes"}, "values": {"electron_mass_mₑ": 0.21, "electron_density_of_states_mass_mₑ": 0.2, "effective_density_of_conduction_states_at_300_K_per_cm3": 2.2e+18, "conduction_bottom_at": "Γ", "distance_to_the_next_conduction_band_eV": 0.67, "hole_mass_mₑ": 0.92, "hole_density_of_states_mass_mₑ": 3.3, "effective_density_of_valence_states_at_300_K_per_cm3": 1.5e+20, "valence_top_at": "X", "distance_to_the_next_valence_band_eV": 0.0}, "ground_state": {"method": "r²SCAN", "program": "dft", "energy_above_hull_meV_per_atom": 32, "magnetic_order": "none"}, "notes_on_the_results": {"notes": ["Two bands meet at the valence top, to within 5 meV.", "The remaining notes are on the crystal's structure and ground state.", "The crystal lies 32 meV per atom above another structure of this formula, one built by analogy with a form of Ba₂Sn, in space group Pnma.", "In r²SCAN, a gap as narrow as this crystal's is often half the real one, or less."]}, "run_times": {"this_property": ["r²SCAN single point with band energies, 6 runs (3 atoms, 5×5×5 k-mesh): from 3 s (bands at 20 k-points) to 13 s (bands at 320 k-points) on 4 vCPUs (AMD EPYC), summing to 46 s.", "BoltzTraP2, band interpolation and Boltzmann transport (3 atoms, 3 bands, 296 irreducible k-points): 9 s on 4 vCPUs (Intel Xeon).", "Together these used 3.7 vCPU-minutes."]}}